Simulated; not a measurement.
{"series": "Adsorption of single atoms on fluorinated rutile SnO₂(110), with 4.7 terminal F and 4.7 bridging F per nm²", "what_changes": "the element", "about": "These values are gathered from the members' own records, and the series may have further members that aren't given here. A pair of members is compared in the methods that have both. The methods disagree on it if two put it in opposite orders, each by more than any stated margin, and it's otherwise too close to tell if one is within that margin. Signs are counted likewise. A percentage is null where the mean size is within the margin. Agreement between methods doesn't show that they're right.", "quantities": [{"quantity": "adsorption energy, in eV", "methods_and_checks": ["Plane-wave PAW DFT, with one adsorbate in a periodic slab's cell. A learned potential proposed the poses, r²SCAN+rVV10 relaxed the best, and the other functionals took its lowest structure, which they relaxed again on metals and left as it was elsewhere, so another form may be lower in them. Each value is for the lowest structure found in which the adsorbate stays whole, counted from the clean slab and the free adsorbate, and is negative for binding. A member that reacted in every start, or in effect in its lowest structure, is missing. Reactions weren't searched for and no barrier was calculated, so a member with no remark on a lower product may be only metastable too. Members can also differ in their cell, as each one's coverage shows, and unlike surfaces in their slab's thickness and in how fully they're ended."], "members": [{"member": "H", "note": "0.8 per nm²; H bonded to the surface's F at 1.15 Å; on a denser k-mesh than usual; this state may have a partly filled band, so its energy may depend more than usual on the coverage; its class is unchecked against measurements; its own record has a doubt", "r²SCAN+rVV10": -2.91, "rev-vdW-DF2": -3.44, "RPBE-D3": -3.13}, {"member": "N", "note": "0.8 per nm²; no bond to the surface; the search also met a lower product of a reaction, at -0.48 eV in r²SCAN+rVV10; its class is unchecked against measurements", "r²SCAN+rVV10": -0.11, "rev-vdW-DF2": -0.09, "RPBE-D3": -0.07, "HSE06-D3": -0.08, "ωB97M-V": -0.09}, {"member": "O", "note": "0.8 per nm²; O bonded to the surface's Sn at 1.97 Å, reaching below the outermost atoms; its class is unchecked against measurements", "r²SCAN+rVV10": -0.66, "rev-vdW-DF2": -0.88, "RPBE-D3": -0.35, "HSE06-D3": -0.46, "ωB97M-V": -0.55}, {"member": "F", "note": "0.8 per nm²; F bonded to the surface's Sn at 2.04 Å; its class is unchecked against measurements", "r²SCAN+rVV10": -0.56, "rev-vdW-DF2": -0.65, "RPBE-D3": -0.23, "HSE06-D3": -0.11, "ωB97M-V": -0.11}, {"member": "Cl", "note": "0.8 per nm²; no bond to the surface; its class is unchecked against measurements", "r²SCAN+rVV10": -0.26, "rev-vdW-DF2": -0.23, "RPBE-D3": -0.17, "HSE06-D3": -0.21, "ωB97M-V": -0.15}], "agreement": {"margin": 0.05, "all methods": {"on_each_member's_sign": {"agree": 5, "disagree": 0}, "on_each_pair's_order": {"agree": 8, "disagree": 1, "too_close_to_tell": 1}}, "rev-vdW-DF2 against r²SCAN+rVV10": {"on_each_member's_sign": {"agree": 5, "disagree": 0}, "on_each_pair's_order": {"agree": 10, "disagree": 0}, "mean_difference": -0.158, "mean_absolute_difference_as_percent_of_the_mean_size": 19.8, "mean_absolute_difference_in_changes_between_members_as_percent_of_their_mean_size": 22.7}, "RPBE-D3 against r²SCAN+rVV10": {"on_each_member's_sign": {"agree": 5, "disagree": 0}, "on_each_pair's_order": {"agree": 10, "disagree": 0}, "mean_difference": 0.11, "mean_absolute_difference_as_percent_of_the_mean_size": 22.0, "mean_absolute_difference_in_changes_between_members_as_percent_of_their_mean_size": 22.8}, "HSE06-D3 against r²SCAN+rVV10": {"on_each_member's_sign": {"agree": 4, "disagree": 0}, "on_each_pair's_order": {"agree": 4, "disagree": 1, "too_close_to_tell": 1}, "mean_difference": 0.183, "mean_absolute_difference_as_percent_of_the_mean_size": 45.9, "mean_absolute_difference_in_changes_between_members_as_percent_of_their_mean_size": 72.3}, "ωB97M-V against r²SCAN+rVV10": {"on_each_member's_sign": {"agree": 4, "disagree": 0}, "on_each_pair's_order": {"agree": 4, "disagree": 0, "too_close_to_tell": 2}, "mean_difference": 0.173, "mean_absolute_difference_as_percent_of_the_mean_size": 43.4, "mean_absolute_difference_in_changes_between_members_as_percent_of_their_mean_size": 66.2}}}]}